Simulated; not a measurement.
{"material": "Cmcm Fe₃Al₂Si₄(010) on P-3m1 Ho₂O₂Se(0001)", "family": "metals on semiconductors and insulators", "design": {"substrate": "Ho2O2Se", "film": "Fe3Al2Si4", "fit": 1}, "method": "One abrupt interface between two stoichiometric slabs in vacuum, at 0 K, with the film strained to the substrate. Indices are on the axes of each space group's standard setting. Each crystal was relaxed beforehand in r²SCAN+rVV10 in VASP. The learned potential PET-MAD ranked its faces and endings, and with D3 chose the arrangement, and but for magnetic metals and some other magnets set the film's thinning and inner displacements and each slab's far face, which DFT holds as they are. r²SCAN+rVV10 in our DFT code (PAW, 480 eV, dipole correction) relaxed up to 6 Å on each side of the interface, and the same atoms of each slab alone, for up to three pairs of endings. The values are those of the pair with the highest work of separation less the cost of its two cuts, which is the potential's less what the bare slabs gain in DFT. Band edges are those of the unstrained bulk crystals in HSE06, plus any spin–orbit shift from r²SCAN in VASP, lined up by the atoms' potentials in each slab's middle, and followed to the interface along any field there.", "check_against_measurements": {"summary": "The barriers were compared with published measurements on 249 pairs, whatever face was measured and with a pair's two barriers related by its measured gap, and were 0.45 eV off for electrons and 0.53 for holes (root mean square), with the largest misses on wide gaps. Their differences between two substrates under one metal beat predicting none, though for electrons only narrowly without the gaps of over 5 eV, but those between two metals on one substrate didn't: they were 0.44 eV off against 0.38, though 70% of those measured at 0.2 eV or more had the right sign. The works were compared with those of 62 pairs, mostly from liquid drops on ceramics or glass and then raised by 28% (the median by which the solid metals' calculated surface energies exceed their liquids' measured surface tensions), and were 0.76 J/m² too high on average, most of all on nitrides, SiC and diamond, and their differences were worse than predicting none (1.04 against 0.54 J/m²). The dipole is unchecked. Where two metals' barriers were calculated to differ by 0.65 eV or more, the measured difference was typically a third of that, so a ranking of metals is the calculation's, and may not hold in real contacts. The 25 electron barriers that were calculated at 0.6 eV or less, with 1.5 eV or more for holes, were 0.5 eV too low on average. About a fifth of the library was added after this comparison: most of its magnets, ordered alloys and semimetals, every crystal of over 24 atoms, and those with Pr, Nd or a noble gas. Eleven electron barriers with those metals, seven of them Cr's, were then 0.77 eV off, or 0.43 without Cr on BN, which was 2.2 eV too low. Three more were stopped unfinished.", "properties": {"electron barrier": {"bar": "missed, with an error in a change of substrate of 0.63 eV, against a bar of 0.40 and 1.31 for predicting no change", "least_change_taken_as_resolved": "0.65 eV"}, "hole barrier": {"bar": "missed, with an error in a change of substrate of 0.80 eV, against a bar of 0.40 and 1.71 for predicting no change", "least_change_taken_as_resolved": "0.8 eV"}}, "failed": {"a barrier's change between two metals on one substrate": "an error of 0.44 eV, against a bar of 0.40 and 0.38 for predicting no change", "work of separation": "an error in a change of 1.04 J/m², against a bar of 0.45 and 0.54 for predicting no change"}}, "known_limit": "Against measurements of liquid metals on crystals with a gap, this method's works of separation did worse than predicting no change. They are those of ideal, clean faces, and can be many times the measured ones, above all on diamond, SiC and nitrides. Where our DFT code holds a lanthanide's 4f shell in the core, it uses pslibrary's PAW files with an added f projector. That projector was set by agreement with VASP, so a repeat in VASP isn't wholly independent.", "warnings": ["The 4f electrons of Ho are held in the core, as for a trivalent atom, by pslibrary's PAW files with an added f projector that was set by agreement with VASP.", "Nothing tests how far the two crystals would react in time, or whether this interface could be grown. Other faces, endings or oxygen contents can give very different values."], "substrate": {"formula": "Ho2O2Se", "space_group": "P-3m1", "lattice_lengths_A": [3.79, 3.79, 6.744], "face": "(0001)", "cells_in_the_ending": 1, "outer_planes_before_relaxing": "O, Ho at 0.6 Å, Se at 2.5 Å", "on_the_relaxed_bare_face": "each element's outermost atom lies at a depth of 0.0 Å for O, 0.6 Å for Ho and 2.5 Å for Se", "hse06_gap_eV": 2.96, "r2scan_rvv10_gap_without_spin_orbit_coupling_eV": 2.48, "spin_orbit_coupling_included": true, "bare_ionisation_energy_eV": 4.87, "bare_electron_affinity_eV": 1.91}, "film": {"formula": "Fe3Al2Si4", "space_group": "Cmcm", "lattice_lengths_A": [3.621, 12.104, 9.961], "face": "(010)", "cells_in_the_ending": 1, "outer_planes_before_relaxing": "Al₂Si, Fe₃ at 1.2 Å, Si₂ at 1.6 Å, Si₂ at 2.5 Å", "on_the_relaxed_bare_face": "each element's outermost atom lies at a depth of 0.0 Å for Si, 0.2 Å for Al and 1.2 Å for Fe", "note": "The lattice lengths are the unstrained crystal's, and the bare levels the strained film's.", "bare_work_function_eV": 4.08}, "fit": "2 cells of Fe₃Al₂Si₄(010) on 6 of Ho₂O₂Se(0001), with [100] along [11-20], in 74.6 Å² and 162 atoms; the film is strained by +4.7% and −1.2% in the plane and −1.4% along its normal", "values": {"electron_barrier_eV": 0.66, "hole_barrier_eV": 2.3, "work_of_separation_J_per_m2": 1.85, "shortest_distance_across_A": 1.76, "interface_dipole_eV": 1.5}, "standard_errors": {}, "definitions": {"electron_barrier_eV": "The substrate's conduction edge less the Fermi level.", "hole_barrier_eV": "The Fermi level less the substrate's valence edge.", "work_of_separation_J_per_m2": "The energy to part the interface into two relaxed slabs, with the film still strained.", "shortest_distance_across_A": "The shortest distance between an atom of the substrate and one of the film.", "interface_dipole_eV": "How far joining raises the film's levels against the substrate's, from where a common vacuum level puts them."}, "search": ["the learned potential PET-MAD, with D3's dispersion, relaxed 30 placings of 3 pairs of endings, and has a work of separation of 2.00 J/m² for this one", "Ho₂O₂Se ends, before relaxing and in one cell of its face, in O, Ho at 0.6 Å, Se at 2.5 Å", "Fe₃Al₂Si₄ ends, before relaxing and in one cell of its face, in Al₂Si, Fe₃ at 1.2 Å, Si₂ at 1.6 Å, Si₂ at 2.5 Å", "the potential has no spin, and was given Y in place of Ho"], "other_endings": ["in the same DFT with Fe₃Al₂Si₄ ending in Al₂, Fe₃ at 1.1 Å, Si₂ at 1.5 Å, Si₂ at 2.3 Å, which ranks 0.43 J/m² behind: electron barrier 1.10 eV, hole barrier 1.86 eV, dipole +0.94 eV and work of separation 1.54 J/m², with a bare work function of 3.95 eV for Fe₃Al₂Si₄ and Al–O nearest across (its joined cell's furthest atom, of O, moved 0.39 Å)", "in the same DFT with Fe₃Al₂Si₄ ending in Si, Al₂Si at 1.2 Å, Fe₃ at 2.4 Å, Si₂ at 2.7 Å, which ranks 1.16 J/m² behind: electron barrier 1.67 eV, hole barrier 1.30 eV, dipole +1.66 eV and work of separation 0.80 J/m², with a bare work function of 5.24 eV for Fe₃Al₂Si₄ and Si–O nearest across (its joined cell's furthest atom, of O, moved 0.38 Å)"], "bonding": "shortest distance across 1.76 Å (Si–O, the film's atom first); contacts within 1.17 times their covalent radii and 0.7 Å of both atoms' shortest: Si–O 2.7 per nm² at 1.76 Å, Al–O 5.4 per nm² at 1.85–1.89 Å, Fe–Ho 8.0 per nm² at 3.26–3.54 Å", "structure": {"cell_A": [[3.79, 0.0, 0.0], [0.0, 19.692, 0.0], [0.0, 0.0, 44.8]], "symbols": "O Ho Se Ho O O Ho Se Ho O O Ho Se Ho O O Ho Se Ho O O Ho Se Ho O O Ho Se Ho O O Ho Se Ho O O Ho Se Ho O O Ho Se Ho O O Ho Se Ho O O Ho Se Ho O O Ho Se Ho O O Ho Se Ho O O Ho Se Ho O O Ho Se Ho O O Ho Se Ho O O Ho Se Ho O O Ho Se Ho O Si Al Al Fe Fe Fe Si Si Si Si Si Si Fe Fe Fe Al Al Si Si Al Al Fe Fe Fe Si Si Si Si Si Si Fe Fe Fe Al Al Si Si Al Al Fe Fe Fe Si Si Si Si Si Si Fe Fe Fe Al Al Si Si Al Al Fe Fe Fe Si Si Si Si Si Si Fe Fe Fe Al Al Si", "substrate_atoms": 90, "positions_from_the_learned_potential_A": [[3.79, 2.19, 6.92], [1.89, 1.09, 7.5], [3.79, 0.0, 9.5], [3.79, 2.19, 11.49], [1.89, 1.09, 12.08], [3.79, 2.19, 13.77], [1.89, 1.09, 14.33], [0.0, 0.0, 16.29], [3.79, 2.19, 18.26], [1.89, 1.09, 18.82], [3.79, 2.19, 20.51], [1.91, 1.09, 21.06], [0.21, 19.66, 23.15], [0.41, 2.18, 25.06], [2.33, 1.1, 25.56], [1.89, 5.47, 6.92], [3.79, 4.37, 7.5], [1.89, 3.28, 9.5], [1.89, 5.47, 11.49], [3.79, 4.38, 12.08], [1.89, 5.47, 13.77], [3.79, 4.38, 14.33], [1.89, 3.28, 16.29], [1.89, 5.47, 18.26], [3.79, 4.38, 18.82], [1.89, 5.47, 20.51], [0.02, 4.39, 21.05], [2.11, 3.26, 23.09], [2.24, 5.44, 25.01], [0.39, 4.34, 25.57], [3.79, 8.75, 6.92], [1.89, 7.66, 7.5], [3.79, 6.57, 9.5], [3.79, 8.75, 11.49], [1.89, 7.66, 12.08], [3.79, 8.75, 13.77], [1.89, 7.66, 14.33], [-0.0, 6.56, 16.29], [3.79, 8.75, 18.26], [1.89, 7.66, 18.82], [3.79, 8.75, 20.51], [1.9, 7.66, 21.06], [0.05, 6.6, 23.06], [3.48, 8.73, 25.11], [1.55, 7.53, 25.59], [1.89, 12.03, 6.92], [3.79, 10.94, 7.5], [1.89, 9.85, 9.5], [1.89, 12.03, 11.49], [3.79, 10.94, 12.08], [1.89, 12.03, 13.77], [3.79, 10.94, 14.33], [1.89, 9.85, 16.29], [1.89, 12.03, 18.26], [3.79, 10.94, 18.82], [1.89, 12.03, 20.51], [3.77, 10.94, 21.05], [1.68, 9.82, 23.15], [1.48, 12.03, 25.06], [3.35, 10.94, 25.56], [3.79, 15.32, 6.92], [1.89, 14.22, 7.5], [3.79, 13.13, 9.5], [3.79, 15.31, 11.49], [1.89, 14.22, 12.08], [3.79, 15.32, 13.77], [1.89, 14.22, 14.33], [-0.0, 13.13, 16.29], [3.79, 15.32, 18.26], [1.89, 14.22, 18.82], [3.79, 15.32, 20.51], [1.87, 14.23, 21.05], [3.57, 13.11, 23.09], [3.44, 15.29, 25.01], [1.5, 14.19, 25.57], [1.89, 18.6, 6.92], [3.79, 17.5, 7.5], [1.89, 16.41, 9.5], [1.89, 18.6, 11.49], [3.79, 17.5, 12.08], [1.89, 18.6, 13.77], [3.79, 17.5, 14.33], [1.89, 16.41, 16.29], [1.89, 18.6, 18.26], [3.79, 17.5, 18.82], [1.89, 18.6, 20.51], [3.78, 17.5, 21.06], [1.85, 16.44, 23.05], [2.2, 18.58, 25.11], [0.34, 17.37, 25.59], [2.85, 15.6, 37.88], [0.95, 2.16, 37.7], [0.95, 19.17, 37.7], [2.85, 0.82, 36.72], [0.95, 16.8, 36.7], [0.95, 14.37, 36.69], [2.85, 18.15, 36.43], [2.84, 3.18, 36.42], [2.85, 15.58, 35.57], [0.95, 0.81, 35.39], [0.95, 17.94, 34.7], [0.95, 13.23, 34.7], [2.84, 19.28, 34.35], [2.85, 2.05, 34.34], [0.95, 15.59, 34.31], [2.85, 14.19, 33.26], [2.85, 16.98, 33.27], [0.95, 0.82, 33.07], [0.95, 15.6, 32.04], [2.77, 2.22, 31.85], [2.84, 19.12, 31.88], [0.92, 0.83, 30.82], [2.84, 16.83, 30.78], [2.96, 14.37, 30.77], [0.94, 18.16, 30.42], [0.82, 3.17, 30.41], [1.06, 15.6, 29.71], [2.82, 0.72, 29.58], [2.8, 17.95, 28.72], [3.09, 13.27, 28.71], [0.95, 19.33, 28.42], [0.61, 2.05, 28.37], [2.97, 15.6, 28.4], [1.23, 14.25, 27.4], [0.83, 17.03, 27.37], [2.44, 1.19, 27.32], [2.85, 5.76, 37.88], [0.95, 12.01, 37.7], [0.95, 9.32, 37.7], [2.85, 10.66, 36.72], [0.95, 6.95, 36.7], [0.95, 4.52, 36.69], [2.85, 8.3, 36.43], [2.84, 13.02, 36.42], [2.85, 5.74, 35.57], [0.95, 10.66, 35.39], [0.95, 8.09, 34.7], [0.95, 3.38, 34.7], [2.84, 9.43, 34.35], [2.85, 11.9, 34.34], [0.95, 5.74, 34.31], [2.85, 4.34, 33.26], [2.85, 7.14, 33.27], [0.95, 10.67, 33.07], [0.96, 5.75, 32.04], [2.92, 12.07, 31.85], [2.85, 9.27, 31.88], [0.98, 10.68, 30.82], [2.85, 6.98, 30.78], [2.72, 4.52, 30.77], [0.96, 8.32, 30.42], [1.08, 13.02, 30.41], [0.84, 5.75, 29.71], [2.87, 10.57, 29.58], [2.88, 8.1, 28.72], [2.6, 3.42, 28.71], [0.94, 9.48, 28.42], [1.28, 11.9, 28.38], [2.71, 5.75, 28.4], [0.66, 4.41, 27.4], [1.06, 7.19, 27.37], [3.24, 11.04, 27.32]], "relaxed_positions_A": [[3.79, 2.19, 6.92], [1.89, 1.09, 7.5], [3.79, 0.0, 9.5], [3.79, 2.19, 11.49], [1.89, 1.09, 12.08], [3.79, 2.19, 13.77], [1.89, 1.09, 14.33], [0.0, 0.0, 16.29], [3.79, 2.19, 18.26], [1.89, 1.09, 18.82], [3.79, 2.19, 20.51], [1.92, 1.09, 21.07], [0.17, 19.66, 23.09], [0.4, 2.18, 25.02], [2.31, 1.11, 25.49], [1.89, 5.47, 6.92], [3.79, 4.37, 7.5], [1.89, 3.28, 9.5], [1.89, 5.47, 11.49], [3.79, 4.38, 12.08], [1.89, 5.47, 13.77], [3.79, 4.38, 14.33], [1.89, 3.28, 16.29], [1.89, 5.47, 18.26], [3.79, 4.38, 18.82], [1.89, 5.47, 20.51], [0.02, 4.39, 21.07], [2.08, 3.27, 23.04], [2.23, 5.45, 24.98], [0.39, 4.33, 25.51], [3.79, 8.75, 6.92], [1.89, 7.66, 7.5], [3.79, 6.57, 9.5], [3.79, 8.75, 11.49], [1.89, 7.66, 12.08], [3.79, 8.75, 13.77], [1.89, 7.66, 14.33], [0.0, 6.56, 16.29], [3.79, 8.75, 18.26], [1.89, 7.66, 18.82], [3.79, 8.75, 20.51], [1.9, 7.66, 21.07], [0.04, 6.58, 23.01], [3.48, 8.73, 25.1], [1.55, 7.52, 25.52], [1.89, 12.03, 6.92], [3.79, 10.94, 7.5], [1.89, 9.85, 9.5], [1.89, 12.03, 11.49], [3.79, 10.94, 12.08], [1.89, 12.03, 13.77], [3.79, 10.94, 14.33], [1.89, 9.85, 16.29], [1.89, 12.03, 18.26], [3.79, 10.94, 18.82], [1.89, 12.03, 20.51], [3.77, 10.94, 21.07], [1.72, 9.82, 23.09], [1.5, 12.02, 25.02], [3.37, 10.96, 25.49], [3.79, 15.32, 6.92], [1.89, 14.22, 7.5], [3.79, 13.13, 9.5], [3.79, 15.31, 11.49], [1.89, 14.22, 12.08], [3.79, 15.32, 13.77], [1.89, 14.22, 14.33], [0.0, 13.13, 16.29], [3.79, 15.32, 18.26], [1.89, 14.22, 18.82], [3.79, 15.32, 20.51], [1.87, 14.23, 21.07], [3.6, 13.12, 23.04], [3.46, 15.29, 24.98], [1.51, 14.18, 25.51], [1.89, 18.6, 6.92], [3.79, 17.5, 7.5], [1.89, 16.41, 9.5], [1.89, 18.6, 11.49], [3.79, 17.5, 12.08], [1.89, 18.6, 13.77], [3.79, 17.5, 14.33], [1.89, 16.41, 16.29], [1.89, 18.6, 18.26], [3.79, 17.5, 18.82], [1.89, 18.6, 20.51], [3.78, 17.5, 21.07], [1.85, 16.43, 23.01], [2.2, 18.58, 25.1], [0.35, 17.36, 25.52], [2.84, 15.61, 37.86], [0.95, 2.16, 37.68], [0.95, 19.17, 37.68], [2.85, 0.82, 36.71], [0.94, 16.8, 36.68], [0.94, 14.37, 36.68], [2.84, 18.15, 36.41], [2.84, 3.18, 36.41], [2.84, 15.59, 35.55], [0.95, 0.82, 35.38], [0.95, 17.94, 34.68], [0.95, 13.23, 34.68], [2.84, 19.28, 34.33], [2.84, 2.05, 34.33], [0.95, 15.59, 34.3], [2.84, 14.19, 33.25], [2.84, 16.99, 33.25], [0.95, 0.83, 33.05], [0.95, 15.6, 32.02], [2.77, 2.23, 31.8], [2.85, 19.11, 31.84], [0.93, 0.83, 30.77], [2.88, 16.83, 30.74], [2.94, 14.35, 30.72], [0.96, 18.16, 30.37], [0.82, 3.17, 30.35], [1.07, 15.59, 29.69], [2.84, 0.71, 29.48], [2.85, 17.96, 28.66], [3.13, 13.26, 28.63], [1.01, 19.3, 28.36], [0.57, 2.07, 28.27], [2.99, 15.6, 28.34], [1.27, 14.27, 27.35], [0.85, 17.04, 27.31], [2.41, 1.21, 27.25], [2.84, 5.76, 37.86], [0.95, 12.01, 37.68], [0.95, 9.33, 37.68], [2.85, 10.67, 36.71], [0.94, 6.96, 36.68], [0.94, 4.53, 36.68], [2.84, 8.31, 36.41], [2.84, 13.03, 36.41], [2.84, 5.74, 35.55], [0.95, 10.66, 35.38], [0.95, 8.1, 34.68], [0.95, 3.39, 34.68], [2.84, 9.43, 34.33], [2.84, 11.9, 34.33], [0.95, 5.74, 34.3], [2.84, 4.35, 33.25], [2.84, 7.14, 33.25], [0.95, 10.67, 33.05], [0.95, 5.75, 32.02], [2.91, 12.07, 31.8], [2.83, 9.27, 31.84], [0.96, 10.68, 30.77], [2.81, 6.99, 30.74], [2.74, 4.51, 30.72], [0.93, 8.32, 30.37], [1.07, 13.02, 30.35], [0.83, 5.75, 29.69], [2.84, 10.55, 29.48], [2.84, 8.11, 28.66], [2.56, 3.41, 28.63], [0.89, 9.46, 28.36], [1.32, 11.92, 28.27], [2.69, 5.76, 28.34], [0.63, 4.42, 27.35], [1.04, 7.19, 27.31], [3.28, 11.05, 27.25]], "largest_force_eV_per_A": 0.053}, "run_times": ["structure search with the learned potential PET-MAD and D3 (162 atoms): 294 s on 16 vCPUs (AMD EPYC).", "r²SCAN+rVV10 potentials and edges of a bulk crystal in our DFT code (5 atoms): 5 s on 16 vCPUs (AMD EPYC).", "HSE06 band edges of a bulk crystal in our DFT code (5 atoms): 34 s on 16 vCPUs (AMD EPYC).", "r²SCAN+rVV10 relaxation of a slab in our DFT code, 7 runs (72 to 162 atoms): 101 to 2,456 s each on 16 vCPUs (AMD EPYC, Intel Xeon).", "r²SCAN+rVV10 single point of a slab in our DFT code, 7 runs (72 to 162 atoms): 52 to 806 s each on 16 vCPUs (Intel Xeon)."]}